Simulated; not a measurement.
{"formula": "BaYGa3O7", "space_group": "Cmm2", "property": "lattice thermal conductivity", "of": {"temperature_K": 300}, "method": {"name": "harmonic phonons by finite displacements in r²SCAN", "program": "Our DFT code for the forces and phonopy 4.13 for the interpolation, with our own scripts for the force constants and sums", "known_error": "In our tests of r²SCAN, 11 of 136 crystals with a measured structure had an imaginary mode, and in 7 crystals whose lowest mode was at 20i to 73i cm⁻¹, VASP's lay within 9 cm⁻¹ of it."}, "notes": ["Wavevectors q are in the reciprocal axes of the conventional cell.", "The remaining notes are on the crystal's structure and ground state.", "The gap in r²SCAN is typically 20 to 30% too narrow, by our tests."], "caution": "Some of these results are doubtful; see the notes after them.", "values": {"conductivity_W_per_m_K": null}, "structure": {"cell": {"a": 11.159, "b": 11.625, "c": 5.322}, "sites": [["Ba", "4e", 0, 0.1613, 0], ["Y", "4d", 0.3436, 0, 0.0292], ["Ga", "4c", 0.25, 0.25, 0.4861], ["Ga", "4d", 0.1563, 0, 0.4761], ["Ga", "4e", 0, 0.3638, 0.5378], ["O", "2a", 0, 0, 0.3738], ["O", "2b", 0, 0.5, 0.7247], ["O", "4d", 0.1741, 0, 0.8101], ["O", "4e", 0, 0.3814, 0.1981], ["O", "8f", 0.1265, 0.2913, 0.6898], ["O", "8f", 0.2252, 0.1199, 0.2887]], "relaxed_in": "r²SCAN", "starting_structure": "a guess, made by putting other elements into a known structure and scaling its cell"}, "ground_state": {"method": "r²SCAN", "program": "our DFT code", "energy_above_hull_meV_per_atom": 34, "magnetic_order": "none"}, "notes_on_the_results": {"notes": ["No conductivity was calculated, since the Boltzmann equation needs every phonon to be real.", "There are imaginary modes at 3 of the 6 wavevectors that were calculated. The lowest calculated mode is 63i cm⁻¹ at q = (1, 0, 1/2). It has 64% of its kinetic energy on O, 18% on Ga and 17% on Y. O moves furthest. So the crystal would distort at 0 K, unless zero-point motion prevents it. Heat can make such a structure stable, which harmonic phonons can't show."]}, "run_times": {"this_property": ["Our DFT code, r²SCAN single point, 43 runs (24 atoms, 32 k-points): 20 to 27 s each on 4 vCPUs (AMD EPYC), summing to 18 min.", "Our DFT code, r²SCAN single point, 137 runs (48 atoms, 16 k-points): 10 to 28 s each on 16 vCPUs (AMD EPYC), summing to 33 min.", "Our DFT code, r²SCAN DFPT permittivity and Born charges with their ground state (24 atoms, 24 k-points, further k-points of its own for the field's response): 21 s on 16 vCPUs (AMD EPYC).", "phonopy, phonon spectrum and thermal properties from given force constants (24 atoms): 5 s on 4 vCPUs (AMD EPYC).", "phonopy, phonon density of states from given force constants (24 atoms): 2 s on 4 vCPUs (AMD EPYC).", "Together these used 10 vCPU-hours."]}}